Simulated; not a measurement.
{"property": "how strain changes a point defect's energies", "host": "monoclinic HfO2", "formula": "HfO2", "defect": "Al on a site of Hf paired with S on a site of O", "symbol": "Al_Hf–S_O", "method": "Plane-wave PAW DFT, in a supercell of 144 sites with one k-point away from Γ, Gaussian smearing of 0.01 eV and no symmetry, at 0 K and without vibrations, dispersion or spin–orbit coupling. Each charge starts from its own lowest site, structure and spin, which a search of many sites, rebonded shapes and random moves had found in r²SCAN and HSE06, without strain and with an older build. HSE06 relaxed the atoms to 0.005 eV/Å without strain, and to 0.01 at each strain of the series. DD-r²SCAN and r²SCAN each moved the atoms again, without strain. Each method has its own lattice and elastic constants, and its cutoff's middle is 510 eV in HSE06, 570 eV in DD-r²SCAN and 570 eV in r²SCAN. DD-r²SCAN is a dielectric-dependent global hybrid on r²SCAN, whose 22.0% of exact exchange is the inverse of r²SCAN's optical permittivity. Each relaxed cell was searched for lower electronic states. A strained one starts from the unstrained structure and magnetic order, so another form may come lower under strain. Dipoles come from the stress less the perfect supercell's, averaged over the defect's own symmetry. Charged formation energies have Kumagai and Oba's correction, with r²SCAN's static permittivity and its slope in the strain. Their dipoles take the band edge's own slope, in place of the program's estimated offset.", "known_error": "Against measurements, and as a share of their mean size, HSE06 missed the volumes of 12 dopants in Si, Ge, GaAs and diamond by 20% on average, the pressure shifts of 16 levels in Si, Ge, GaAs and InP by 19%, and the traceless dipoles of 6 defects in Si and diamond by 26%, with every clear sign right. Most of those levels' shifts are largely the band's own. No other host was checked, and so no oxide or nitride.", "definitions": "Strain and stress are positive in tension. The conventional cell's a lies along x and its b in the plane of x and y, and tensors are listed as xx, yy, zz, yz, xz and xy. The elastic dipole is minus the formation energy's slope in the strain, with the atoms' chemical potentials fixed. The relaxation volume is that energy's slope in the pressure, where 1 Å³ is 6.24 meV/GPa. It's the crystal's change of volume at a fixed number of sites. An atom's listed neighbours are only its nearest, and may leave out bonds that are over about a tenth longer. A charged defect's values depend on where its electrons go, and have the Fermi level tied to the valence band's top unless they name the conduction band. Where a strain splits either edge, dipoles and slopes take its mean, while the series takes the highest valence state and the lowest conduction one. Under biaxial strain the crystal is a film on the named plane with a free face, and under uniaxial stress a bar along the named direction with free sides, both by linear elasticity. The values hold only for the printed form and its copies under the host's symmetry. Any form on an unlike site or along an unlike bond wasn't strained, though it can lie close in energy and have slopes of the other sign.", "notes": ["By the search it can also take the charge +5 and +7, at which it wasn't strained."], "host_crystal": {"space_group": "P2_1/c", "a_b_c_Å": {"HSE06": [5.127, 5.174, 5.302], "DD-r²SCAN": [5.102, 5.164, 5.274], "r²SCAN": [5.113, 5.182, 5.295]}, "β_in_HSE06_degrees": 99.6, "volume_per_atom_Å3": {"HSE06": 11.56, "DD-r²SCAN": 11.42, "r²SCAN": 11.53}, "bulk_modulus_GPa": {"HSE06": 209, "DD-r²SCAN": 202, "r²SCAN": 195}, "elastic_constants_in_HSE06_GPa": {"C11": 358, "C12": 180, "C13": 107, "C15": 45, "C22": 421, "C23": 174, "C25": -9, "C33": 305, "C35": 2, "C44": 97, "C46": -11, "C55": 101, "C66": 141}, "band_gap_eV": {"HSE06": 5.72, "DD-r²SCAN": 6.59, "r²SCAN": 4.59}, "gap_under_pressure_meV_per_GPa": {"HSE06": 0.4, "DD-r²SCAN": 7.8, "r²SCAN": 5.4}, "dipole_to_add_per_unit_charge_for_the_conduction_band_in_HSE06_eV": [0.9, 1.7, -2.1, 0.0, -2.7, 0.0]}, "states": [{"charge": 3, "net_spin_μB": 0, "structure_in_HSE06": {"point_group_within_0.1_Å": "1", "in_words": "One Al lies between the sites, with 5 O at 1.83 to 2.01 Å and 1 S at 2.30 Å. One S lies between the sites, with 2 O at 1.55 to 1.59 Å and 1 Al at 2.30 Å. A site of Hf, which in the perfect crystal has 7 neighbours at a mean 2.15 Å, is empty, with 6 O at 2.01 to 2.27 Å from its middle. A site of O, which in the perfect crystal has 3 neighbours at a mean 2.08 Å, is empty, with 2 Hf at 2.25 to 2.31 Å from its middle. The host's other largest moves are O by 0.44 Å.", "nearest_atoms_Å": ["Al -1.61 0.08 -0.26", "S 0.62 0.44 0.17", "O 0.96 1.64 -0.74", "O 0.54 1.03 1.65", "O -1.19 -1.20 -1.51", "O -1.99 1.42 0.93", "O -1.60 1.29 -1.68", "O -1.53 -1.25 1.11", "O -3.50 -0.57 -0.03", "Hf 2.65 -2.46 -0.62", "Hf 2.26 -0.13 2.21"]}, "Bader_charges_and_volumes_in_HSE06": "Al +2.56 e and 3.2 Å³; S +1.23 e and 14.6 Å³; the perfect host's Hf +2.77 e and 9.8 Å³; the perfect host's O -1.39 e and 12.5 Å³", "elastic_dipole_eV": {"HSE06": [3.3, 12.2, 4.1, 1.3, 7.3, -1.0], "DD-r²SCAN": [1.5, 12.1, 0.9, 1.3, 8.1, -0.7], "r²SCAN": [2.6, 12.2, 1.9, 1.0, 7.7, -0.7]}, "relaxation_volume_Å3": {"HSE06": 2.7, "DD-r²SCAN": -0.2, "r²SCAN": 0.9}, "relaxation_volume_with_the_Fermi_level_at_the_conduction_band_Å3": {"HSE06": 2.8, "DD-r²SCAN": 3.5, "r²SCAN": 3.5}, "slopes_of_the_formation_energy": {"meV_per_%_of_biaxial_strain": {"(0 0 1)": {"HSE06": -92, "DD-r²SCAN": -104, "r²SCAN": -106}}, "meV_per_%_of_strain_under_uniaxial_stress": {"[1 0 0]": {"HSE06": 55, "DD-r²SCAN": 76, "r²SCAN": 62}}}}, {"charge": -1, "net_spin_μB": 0, "structure_in_HSE06": {"point_group_within_0.1_Å": "1", "in_words": "One Al has 4 O at 1.79 to 1.99 Å and 1 S at 2.24 Å, and lies 0.52 Å from a site of Hf, which in the perfect crystal has 7 neighbours at a mean 2.15 Å. One S has 1 Al at 2.24 Å and 3 Hf at 2.48 to 2.54 Å, and lies 0.41 Å from a site of O, which in the perfect crystal has 4 neighbours at a mean 2.20 Å. The host's other largest moves are O by 0.45 Å.", "nearest_atoms_Å": ["Al 0.38 0.69 0.79", "S -0.40 -0.69 -0.79", "O 1.14 1.99 -0.20", "O 0.88 1.17 2.45", "O 1.81 -0.55 0.83", "O -1.33 1.52 1.38", "Hf -1.81 0.14 -2.66", "Hf -2.23 -2.12 0.11", "Hf 0.52 -2.60 -2.20", "O -1.31 1.79 -1.44"]}, "Bader_charges_and_volumes_in_HSE06": "Al +2.55 e and 3.5 Å³; S -1.28 e and 20.7 Å³", "elastic_dipole_eV": {"HSE06": [14.3, 8.3, 15.7, 1.2, 4.2, -2.9], "DD-r²SCAN": [15.5, 8.3, 17.9, 1.3, 4.2, -3.4], "r²SCAN": [15.0, 8.0, 16.9, 1.2, 4.2, -3.3]}, "relaxation_volume_Å3": {"HSE06": 10.3, "DD-r²SCAN": 12.2, "r²SCAN": 12.0}, "relaxation_volume_with_the_Fermi_level_at_the_conduction_band_Å3": {"HSE06": 10.3, "DD-r²SCAN": 10.9, "r²SCAN": 11.1}, "slopes_of_the_formation_energy": {"meV_per_%_of_biaxial_strain": {"(0 0 1)": {"HSE06": -68, "DD-r²SCAN": -54, "r²SCAN": -55}}, "meV_per_%_of_strain_under_uniaxial_stress": {"[1 0 0]": {"HSE06": -71, "DD-r²SCAN": -88, "r²SCAN": -82}}}}], "levels": [{"transition": "(+3/-1)", "notes": ["These charges' lowest forms are different centres, on unlike sites, along unlike axes or with their parts exchanged. So this level and its shifts hold only if the defect can move from one to the other."], "above_the_valence_band_eV": {"HSE06": 2.39, "DD-r²SCAN": 2.82, "r²SCAN": 1.58}, "growth_of_its_distance_from_the_valence_band_meV_per_GPa": {"HSE06": 12, "DD-r²SCAN": 19, "r²SCAN": 17}, "growth_of_its_distance_from_the_conduction_band_meV_per_GPa": {"HSE06": -12, "DD-r²SCAN": -12, "r²SCAN": -12}}], "agreement_of_the_methods": "Each of the defect's volumes and slopes has 3 methods. Of the 10 that aren't close to zero, they differ on the sign of 1 (the volume of the charge +3), and their range is a median 19% of the largest size. They agree on the order of the charges' volumes.", "series_in_HSE06": {"hydrostatic_pressure": {"volume_change_%": [-1.5, 0.0, 1.5], "pressure_GPa": [3.05, 0.0, -3.16], "band_gap_eV": [5.732, 5.718, 5.723], "charge_+3": {"change_in_formation_energy_meV": [25, 0, -81], "the_same_at_the_conduction_band_meV": [66, 0, -67], "mean_distance_from_Al_to_its_5_nearest_O_Å": [1.879, 1.892, 1.904], "mean_distance_from_S_to_its_2_nearest_O_Å": [1.568, 1.569, 1.571]}, "charge_-1": {"change_in_formation_energy_meV": [210, 0, -197], "mean_distance_from_Al_to_its_4_nearest_O_Å": [1.866, 1.869, 1.874], "mean_distance_from_S_to_its_1_nearest_Al_Å": [2.228, 2.241, 2.255]}, "(+3/-1)_between_different_centres_above_the_valence_band_eV": [2.441, 2.395, 2.366]}, "biaxial_strain_on_(0 0 1)": {"strain_%": [-2.0, -1.0, 0.0, 1.0, 2.0], "stress_GPa": [-8.91, -4.41, 0.0, 4.24, 8.28], "volume_change_per_unit_strain": 1.08, "band_gap_eV": [5.882, 5.782, 5.718, 5.67, 5.63], "rise_of_the_valence_top_beyond_its_mean_slope_meV": [-37, -8, 0, -7, -28], "charge_+3": {"change_in_formation_energy_meV": [76, 65, 0, -111, -268], "the_same_at_the_conduction_band_meV": [567, 257, 0, -256, -533], "mean_distance_from_Al_to_its_5_nearest_O_Å": [1.883, 1.887, 1.892, 1.897, 1.903], "mean_distance_from_S_to_its_2_nearest_O_Å": [1.568, 1.568, 1.569, 1.57, 1.571]}, "charge_-1": {"change_in_formation_energy_meV": [88, 56, 0, -81, -187], "mean_distance_from_Al_to_its_4_nearest_O_Å": [1.858, 1.863, 1.869, 1.878, 1.887], "mean_distance_from_S_to_its_1_nearest_Al_Å": [2.23, 2.235, 2.241, 2.246, 2.253]}, "(+3/-1)_between_different_centres_above_the_valence_band_eV": [2.398, 2.392, 2.395, 2.402, 2.415]}, "uniaxial_stress_along_[1 0 0]": {"strain_%": [-1.0, 0.0, 1.0], "stress_GPa": [-2.48, 0.0, 2.59], "volume_change_per_unit_strain": 0.49, "band_gap_eV": [5.737, 5.718, 5.7], "charge_+3": {"change_in_formation_energy_meV": [-61, 0, 45], "the_same_at_the_conduction_band_meV": [-4, 0, -10], "mean_distance_from_Al_to_its_5_nearest_O_Å": [1.888, 1.892, 1.897], "mean_distance_from_S_to_its_2_nearest_O_Å": [1.57, 1.569, 1.568]}, "charge_-1": {"change_in_formation_energy_meV": [71, 0, -71], "mean_distance_from_Al_to_its_4_nearest_O_Å": [1.867, 1.869, 1.872], "mean_distance_from_S_to_its_1_nearest_Al_Å": [2.242, 2.241, 2.24]}, "(+3/-1)_between_different_centres_above_the_valence_band_eV": [2.428, 2.395, 2.366]}}, "run_times": ["HSE06 relaxation and search for lower states of the perfect supercell, in the DFT code (144 atoms): 42 s on one H200.", "HSE06 relaxation and search for lower states, in the DFT code, 2 runs (144 atoms): 47 to 48 s each on one H100.", "HSE06 relaxations and searches for lower states under strain of the perfect supercell, in the DFT code, 2 runs (144 atoms): 76 to 92 s each on one H200.", "HSE06 relaxations and searches for lower states under strain of the perfect supercell, in the DFT code (144 atoms): 138 s on one H100.", "HSE06 relaxations and searches for lower states under strain, in the DFT code, 2 runs (144 atoms): 283 to 320 s each on one H100.", "DD-r²SCAN relaxation and search for lower states of the perfect supercell, in the DFT code (144 atoms): 56 s on one H200.", "DD-r²SCAN relaxation and search for lower states, in the DFT code, 2 runs (144 atoms): 60 to 63 s each on one H100.", "r²SCAN relaxation and search for lower states of the perfect supercell, in the DFT code (144 atoms): 178 s on 16 vCPUs (AMD EPYC).", "r²SCAN relaxation and search for lower states, in the DFT code, 2 runs (144 atoms): 228 to 319 s each on 16 vCPUs (AMD EPYC 9755, Intel Xeon 6975P-C)."]}